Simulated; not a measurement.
{"film": "amorphous Ga–Zn oxide (Ga:Zn = 1:1)", "defect": "an oxygen vacancy", "series": "Oxygen vacancies in amorphous Ga–Zn oxide (Ga:Zn = 1:1), from site to site", "method": "Plane-wave PAW DFT in our DFT code, at the one k-point (¼, ¼, ¼) and at the film's own fixed lattice. r²SCAN found the structures, with the middle of a smooth cutoff at 330 eV in the searches and then at 540 eV. HSE06, DD-PBE0 and HISS are single points at those structures, at 510 eV. DD-PBE0 has 1/ε∞ = 0.306 of exact exchange, by the film's calculated ε∞, and HISS is a double range-separated hybrid. An even number of electrons was relaxed without spin, and then tested for a lower magnetic state in r²SCAN, but in the hybrids only at saddles with a narrow gap. \"HSE06, relaxed\" is no single point, but has each structure converged again in HSE06. At each charge DFT relaxed starting structures about the site, and for a full shell that stayed there a learned potential proposed more. The lowest form at the site was taken, which needn't be the lowest in the cell. Where hops were searched, it then settled, step by step, into any lower minimum that it reaches with its electrons kept, either over less than 0.2 eV or, if that minimum is no hop away, by a way no higher than its lowest hop. Values are for the settled form unless they say otherwise. A vacancy lies at that O site of the perfect film which is left over when all O are matched to those by the least movement, so it can move while trapped electrons stay on some of the same metals. An ionised one often settles at another site, and its main level then includes that move. Annealing, which wasn't done, would let an ionised one find lower sites and the glass close up further about it, and so raise its levels. A hop moves an O or H by over 1.5 Å to another site, or changes what an H is bonded to. It keeps any trapped electrons at every minimum and saddle on its way, and in r²SCAN has a barrier back of at least 0.15 eV. Its barrier is r²SCAN's highest saddle over the start, with no zero-point energy or correction for images. Where it has several, those within 0.1 eV of that one were tested too, and some lower ones, as where its prefactor is large. Its rate adds the waiting time over any of them that lengthens the wait by a quarter or more in some method. An untested one may still be the slowest. A rate is along that one way, and counts no time in any minimum but the start. A hop's end may fall further. A single hop may be undone, so these aren't the activation energies of diffusion. Climbing-image nudged elastic bands (NEBs) ran towards the likeliest neighbouring minima. A saddle was sought at each hump, and any that converged was relaxed down both sides, until saddles, or NEBs with no hump, joined the two ends, or a few rounds had run. The lowest hops found are given, with each sort of end in turn. Rates are from harmonic transition-state theory with quantum modes and no thermal expansion, times Skodje and Truhlar's tunnelling factor for a parabolic barrier. A prefactor is one saddle's rate divided by exp(−barrier/kT), so it includes the zero-point energy, which the barrier leaves out. Every method's rate has r²SCAN's prefactor, in which any other mode within 15 cm⁻¹ of zero counts as 15. The modes are the whole cell's, at the lower cutoff. Structures and charges are r²SCAN's. In, Ga and Zn count as bonded to O within 2.65, 2.35 and 2.5 Å, and to H within 2.45, 2.2 and 2.25. A bond to O is broken or made if it passes that by 0.15 Å on both sides. Coordinates are in Å from the O, the vacant site, the H or the middle of two H.", "film's_making": "The film is modelled by 8 cubic, periodic and stoichiometric cells of 162 atoms, with no surface and no hydrogen of their own. A learned potential cooled each from a melt, at 10 K/ps from 1,900 to 700 K, at no pressure. r²SCAN relaxed the cells to zero pressure, though a cube keeps a shear stress of about 1 GPa, and aged them: it put a vacancy (neutral, and +2) or a proton at each O, or a hydride beside each metal atom, relaxed, undid that and relaxed again, and kept any form that was over 0.04 eV lower with no O–O or metal–metal bond. A wider search can still find lower ones. A sputtered or ALD film isn't made so, and its structure may differ.", "known_errors": "At 34 sites r²SCAN's search was repeated with twice the effort and another seed. Of their 50 lowest barriers, 37 stayed within 0.05 eV. The rest moved by a median of 24%, and three several-fold, mostly as the defect began in another form. At the full cutoff and with opposite finite differences, 12 hops' r²SCAN prefactors moved by 0.08 of a decade (root mean square; 20%), but the harmonic approximation itself wasn't tested. Converged again in cells eight times as large, in r²SCAN at the lower cutoff, 61 barriers moved by 0.10 eV (root mean square; 12% of their mean), and most where the defect rearranges the film widely. Nine more had saddles whose filled level lay over r²SCAN's conduction edge or within 0.3 eV of it, and at least four of those ionised. Even with their electrons kept at the defect, the nine fell by 25% on average (17% in HSE06 at those structures), and two by over 75%. At the same structures, 31 r²SCAN barriers differed in VASP by 0.05 eV (root mean square; 6%). Against the RPA at the same structures, 36 barriers of defects with H were on average 12% lower in r²SCAN, and 7 to 8% in HSE06 and DD-PBE0, while HISS's scattered by 12%. For 24 of bare vacancies, the root mean square difference was 5% in HSE06 and DD-PBE0, 10% in r²SCAN and 14% in HISS. ", "lab_check": "We found no measured barrier or rate that is known to be this defect's, so these values are unchecked. Models of films' anneals and transistors' drift that were built on like calculations have missed their tests against measurements.", "cell": {"atoms": "Ga36 Zn36 O90", "side_Å": 12.53, "film's_density_g/cm³": 5.17}, "site": "cell 2, site 102 (Ga3), an O that was chosen at random, apart from its cell's others", "charges": [{"charge": "+2", "start": {"vacant_O_site_in_the_perfect_film,_which_isn't_the_chosen_one": {"its_metals_(and_how_many_O_each_has)": "Ga at 1.93 Å (5 O), Zn at 2.00 Å (5 O), Zn at 2.01 Å (4 O), Zn at 2.06 Å (4 O)", "Bader_charge_e": -1.31, "electron's_potential_energy_over_the_mean_at_O_eV": 0.15}}, "search": "21 relaxations at neighbouring places, 74 NEBs and 79 saddles", "hops": [{"hop": "the vacancy moves", "saddles_on_the_way": 3, "film's_change": {"furthest_move": "O by 2.11 Å", "move_over_0.5_Å": "7 O, 8 Zn and 1 Ga", "bonds_broken": "3 Ga–O and 10 Zn–O", "bonds_made": "5 Ga–O and 10 Zn–O"}, "saddle": {"its_unstable_mode_moves_most": "O", "moving_O's_metals": "Zn at 1.96 Å (4 O), Zn at 1.98 Å (4 O), Zn at 2.12 Å (5 O)", "atoms_within_3.5_Å_of_the_moving_O_xyz": "O 0.00 0.00 0.00; Zn 0.09 0.86 1.76; Zn 1.51 -1.08 -0.66; Zn -1.93 -0.22 -0.84; Ga -0.78 -2.02 1.08; Zn 0.22 2.25 -1.21; O -1.35 -0.53 2.30; O 0.30 -2.82 -0.21; O -1.34 0.59 -2.59; O 2.03 0.70 2.17; O -2.37 -1.94 0.15; O 1.38 -1.20 -2.56; O -2.97 1.21 0.31; Zn 2.55 1.95 0.69; O 3.24 0.78 -0.74; O 1.23 1.68 -2.76", "imaginary_wavenumber_cm⁻¹": 151}, "end": {"metals_about_the_emptied_site": "Zn4"}, "end_over_the_start_eV": {"r²SCAN": 0.02, "HSE06": 0.04, "DD-PBE0": 0.03, "HISS": 0.01, "HSE06, relaxed": 0.04}, "barrier_eV": {"r²SCAN": 0.82, "HSE06": 0.88, "DD-PBE0": 0.9, "HISS": 0.91, "HSE06, relaxed": 0.89}, "barrier's_range_across_methods": {"eV": 0.09, "percent_of_their_mean": 10}, "zero-point_change_eV": -0.02, "other_saddles_that_slow_it": [{"over_r²SCAN's_highest_eV": {"r²SCAN": -0.03, "HSE06": -0.02, "DD-PBE0": -0.03, "HISS": -0.06}, "imaginary_wavenumber_cm⁻¹": 89, "zero-point_change_eV": -0.01, "prefactor_THz": {"100 °C": 3.1, "250 °C": 3.2, "400 °C": 3.2}}], "rates": {"100 °C": {"prefactor_THz": 7.8, "log10_of_the_rate_per_second": {"r²SCAN": 1.6, "HSE06": 0.6, "DD-PBE0": 0.4, "HISS": 0.5, "HSE06, relaxed": 0.6}, "range_in_decades": 1.2}, "250 °C": {"prefactor_THz": 7.6, "log10_of_the_rate_per_second": {"r²SCAN": 4.7, "HSE06": 4.0, "DD-PBE0": 3.8, "HISS": 4.0, "HSE06, relaxed": 3.9}, "range_in_decades": 0.8}, "400 °C": {"prefactor_THz": 7.6, "log10_of_the_rate_per_second": {"r²SCAN": 6.4, "HSE06": 5.9, "DD-PBE0": 5.7, "HISS": 5.8, "HSE06, relaxed": 5.8}, "range_in_decades": 0.6}}, "notes": ["Its rates count the other saddle given too, while the barrier and the prefactor beside them are those of r²SCAN's highest alone. A height over it is from single points at both saddles, as the search left them, with spin tested only at a narrow gap. Relaxed HSE06 takes HSE06's."]}, {"hop": "the vacancy moves", "saddles_on_the_way": 3, "at_the_highest": "a rearrangement on the way", "film's_change": {"furthest_move": "O by 1.69 Å", "move_over_0.5_Å": "15 O, 7 Zn and 3 Ga", "bonds_broken": "5 Ga–O and 7 Zn–O", "bonds_made": "5 Ga–O and 10 Zn–O"}, "saddle": {"its_unstable_mode_moves_most": "Zn", "moving_O's_metals": "Ga at 1.84 Å (4 O), Zn at 1.90 Å (4 O), Zn at 1.94 Å (4 O)", "atoms_within_3.5_Å_of_the_moving_O_xyz": "O 0.00 0.00 0.00; Ga -1.57 -0.52 -0.81; Zn -0.53 0.26 1.80; Zn 1.66 0.89 -0.47; Zn 1.12 -2.19 1.33; O -2.38 -1.66 0.43; O 0.35 -2.90 -0.23; O -2.77 0.82 -0.98; O -0.08 -1.49 2.67; O 0.76 -0.01 -3.03; O 1.22 2.40 -1.61; O 3.03 -0.51 -0.79; O -1.65 -1.77 -2.18; O -0.17 1.94 2.70; O -2.50 0.59 2.18", "imaginary_wavenumber_cm⁻¹": 21}, "end": {"metals_about_the_emptied_site": "GaZn3"}, "end_over_the_start_eV": {"r²SCAN": 0.73, "HSE06": 0.78, "DD-PBE0": 0.79, "HISS": 0.86, "HSE06, relaxed": 0.78}, "barrier_eV": {"r²SCAN": 0.92, "HSE06": 0.96, "DD-PBE0": 0.97, "HISS": 1.03}, "barrier's_range_across_methods": {"eV": 0.12, "percent_of_their_mean": 12}, "zero-point_change_eV": -0.01, "rates": {"100 °C": {"prefactor_THz": 3.2, "log10_of_the_rate_per_second": {"r²SCAN": 0.1, "HSE06": -0.5, "DD-PBE0": -0.6, "HISS": -1.5}, "range_in_decades": 1.6}, "250 °C": {"prefactor_THz": 3.1, "log10_of_the_rate_per_second": {"r²SCAN": 3.7, "HSE06": 3.3, "DD-PBE0": 3.1, "HISS": 2.5}, "range_in_decades": 1.1}, "400 °C": {"prefactor_THz": 3.1, "log10_of_the_rate_per_second": {"r²SCAN": 5.6, "HSE06": 5.3, "DD-PBE0": 5.2, "HISS": 4.7}, "range_in_decades": 0.9}}, "notes": ["At the saddle, a run in relaxed HSE06 failed."]}, {"hop": "the vacancy moves", "saddles_on_the_way": 1, "film's_change": {"furthest_move": "O by 2.17 Å", "move_over_0.5_Å": "5 O, 4 Zn and 1 Ga", "bonds_broken": "6 Zn–O", "bonds_made": "2 Ga–O and 7 Zn–O"}, "saddle": {"its_unstable_mode_moves_most": "O", "moving_O's_metals": "Ga at 1.88 Å (5 O), Zn at 1.91 Å (4 O), Zn at 1.92 Å (4 O)", "atoms_within_3.5_Å_of_the_moving_O_xyz": "O 0.00 0.00 0.00; Ga -1.73 -0.60 0.42; Zn 1.06 0.11 -1.58; Zn 0.41 1.26 1.39; O -1.45 0.28 2.03; O -2.02 -1.54 -1.20; Zn 0.43 -2.34 1.71; O -1.30 -2.45 0.98; O 1.24 2.22 -1.49; O 2.48 1.29 1.02; O 0.03 -0.41 -3.20; Zn -0.66 2.91 -1.40; O 2.96 -0.21 -1.46; Ga -1.73 -0.84 -2.84", "imaginary_wavenumber_cm⁻¹": 107}, "end": {"metals_about_the_emptied_site": "GaZn2"}, "end_over_the_start_eV": {"r²SCAN": 0.49, "HSE06": 0.53, "DD-PBE0": 0.52, "HISS": 0.51, "HSE06, relaxed": 0.53}, "barrier_eV": {"r²SCAN": 0.93, "HSE06": 0.96, "DD-PBE0": 0.95, "HISS": 0.95, "HSE06, relaxed": 0.97}, "barrier's_range_across_methods": {"eV": 0.03, "percent_of_their_mean": 4}, "zero-point_change_eV": 0.02, "rates": {"100 °C": {"prefactor_THz": 0.67, "log10_of_the_rate_per_second": {"r²SCAN": -0.8, "HSE06": -1.2, "DD-PBE0": -1.0, "HISS": -1.0, "HSE06, relaxed": -1.2}, "range_in_decades": 0.5}, "250 °C": {"prefactor_THz": 0.75, "log10_of_the_rate_per_second": {"r²SCAN": 2.9, "HSE06": 2.6, "DD-PBE0": 2.7, "HISS": 2.7, "HSE06, relaxed": 2.5}, "range_in_decades": 0.3}, "400 °C": {"prefactor_THz": 0.79, "log10_of_the_rate_per_second": {"r²SCAN": 4.9, "HSE06": 4.7, "DD-PBE0": 4.8, "HISS": 4.8, "HSE06, relaxed": 4.6}, "range_in_decades": 0.3}}}]}, {"charge": "0", "start": {"vacant_O_site_in_the_perfect_film": {"its_metals_(and_how_many_O_each_has)": "Ga at 1.85 Å (4 O), Ga at 1.86 Å (4 O), Ga at 1.87 Å (4 O)", "Bader_charge_e": -1.34, "electron's_potential_energy_over_the_mean_at_O_eV": -0.48}, "trapped_electrons": {"of_the_highest_filled_level": "Ga with 3 O has 21% (and gains 0.70 e), Ga with 3 O has 17% (and gains 0.52 e)", "closest_of_those_metals": "Ga–Ga at 2.36 Å, against 2.88 in the perfect film"}}, "search": "13 relaxations at neighbouring places, 25 NEBs and 26 saddles", "ionising": "It can give electrons to the conduction band. In r²SCAN the lowest such way found has its top 1.96 eV over the start. That is only an upper bound, and has no rate, since the band lies well over its true edge at this k-point.", "hops": [{"hop": "the vacancy moves", "saddles_on_the_way": 4, "film's_change": {"furthest_move": "O by 2.87 Å", "move_over_0.5_Å": "4 O, 2 Ga and 3 Zn", "bonds_broken": "1 Ga–O and 6 Zn–O", "bonds_made": "3 Ga–O and 6 Zn–O"}, "saddle": {"its_unstable_mode_moves_most": "O", "moving_O's_metals": "Ga at 1.86 Å (4 O), Ga at 1.87 Å (3 O), Zn at 1.99 Å (5 O)", "atoms_within_3.5_Å_of_the_moving_O_xyz": "O 0.00 0.00 0.00; Ga 0.11 -1.85 -0.12; Ga -1.55 0.32 -0.99; Zn 0.71 1.18 1.44; O 1.92 -1.83 -0.32; O 1.01 -0.48 2.52; Ga -2.36 0.18 1.43; O -0.91 -0.52 -2.56; O -1.33 1.69 1.86; O -1.42 2.13 -1.24; O -0.33 -2.65 1.47; Zn 2.55 -1.06 1.39; O 2.81 1.06 1.23; O -0.89 -2.90 -1.32", "imaginary_wavenumber_cm⁻¹": 93}, "end": {"trapped_electrons": {"of_the_highest_filled_level": "Ga with 3 O has 25% (and gains 0.78 e), Zn with 3 O has 20% (and gains 0.42 e)", "closest_of_those_metals": "Ga–Zn at 2.38 Å, against 3.31 in the perfect film"}, "metals_about_the_emptied_site": "GaZn2"}, "end_over_the_start_eV": {"r²SCAN": 0.35, "HSE06": 0.42, "DD-PBE0": 0.47, "HISS": 0.63, "HSE06, relaxed": 0.41}, "barrier_eV": {"r²SCAN": 1.62, "HSE06": 1.66, "DD-PBE0": 1.71, "HISS": 1.88, "HSE06, relaxed": 1.66}, "barrier's_range_across_methods": {"eV": 0.26, "percent_of_their_mean": 15}, "zero-point_change_eV": -0.04, "other_saddles_that_slow_it": [{"over_r²SCAN's_highest_eV": {"r²SCAN": -0.04, "HSE06": -0.05, "DD-PBE0": -0.05, "HISS": -0.1}, "imaginary_wavenumber_cm⁻¹": 78, "zero-point_change_eV": -0.04, "prefactor_THz": {"100 °C": 9.4, "250 °C": 8.0, "400 °C": 7.5}}], "rates": {"100 °C": {"prefactor_THz": 18.0, "log10_of_the_rate_per_second": {"r²SCAN": -8.8, "HSE06": -9.4, "DD-PBE0": -10.0, "HISS": -12.2, "HSE06, relaxed": -9.4}, "range_in_decades": 3.4}, "250 °C": {"prefactor_THz": 15.0, "log10_of_the_rate_per_second": {"r²SCAN": -2.6, "HSE06": -3.0, "DD-PBE0": -3.5, "HISS": -5.0, "HSE06, relaxed": -3.0}, "range_in_decades": 2.4}, "400 °C": {"prefactor_THz": 14.0, "log10_of_the_rate_per_second": {"r²SCAN": 0.8, "HSE06": 0.5, "DD-PBE0": 0.1, "HISS": -1.0, "HSE06, relaxed": 0.5}, "range_in_decades": 1.8}}, "notes": ["Its rates count the other saddle given too, while the barrier and the prefactor beside them are those of r²SCAN's highest alone. A height over it is from single points at both saddles, as the search left them, with spin tested only at a narrow gap. Relaxed HSE06 takes HSE06's."]}]}], "note_on_the_runs": "A run of rough relaxations has up to four, with the time of all and the steps of the longest.", "run_times": ["rough r²SCAN relaxations of a search, in our DFT code, 11 runs (161 atoms): 82 to 829 s each on 4 vCPUs (AMD EPYC, Intel Xeon).", "rough r²SCAN bands, with their saddles and descents, in our DFT code, 95 runs (161 atoms): 133 to 4,475 s each on 4 vCPUs (AMD EPYC, Intel Xeon).", "rough r²SCAN bands, with their saddles and descents, in our DFT code, 4 runs (161 atoms): 281 to 1,479 s each on 8 vCPUs (AMD EPYC, Intel Xeon).", "r²SCAN saddle search and single point, in our DFT code, 5 runs (161 atoms): 13 to 19 s each on one H100.", "single points in HSE06, DD-PBE0, HISS, with the search for lower states, in our DFT code, 8 runs (161 atoms): 35 to 55 s each on one H100.", "HSE06 saddle search and single point, in our DFT code, 3 runs (161 atoms): 22 to 32 s each on one H100.", "r²SCAN relaxation and single point, in our DFT code, 4 runs (161 atoms): 12 to 17 s each on one H100.", "HSE06 relaxation and single point, in our DFT code, 4 runs (161 atoms): 19 to 22 s each on one H100.", "the whole cell's rough r²SCAN force constants, by finite differences, in our DFT code, 8 runs (161 atoms): 142 to 199 s each on one H100.", "single points in r²SCAN, HSE06, DD-PBE0, HISS, with the search for lower states, in our DFT code, 4 runs (161 atoms): 38 to 57 s each on one H100."]}